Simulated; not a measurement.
{"formula": "La5IrS4", "space_group": "I4/m", "property": "Bader charges", "method": {"name": "r²SCAN+rVV10, with Bader's analysis of the density", "program": "our DFT code", "known_error": "In our tests on over 100 crystals, our DFT code's and VASP's mean charges of an element differed by 0.01 e in the median, and by about 0.3 e at most, in perchlorates, where our DFT code's match a calculation with all the electrons."}, "notes": ["A Bader charge is not an oxidation state: in a salt it's usually smaller, and in an alloy it also counts how the atoms share the space.", "Our own script averages the atoms' charges, and gives any maximum of the density on a bond between two like atoms of a non-metal or metalloid to those atoms.", "Electrons between the atoms, as in an electride, count as an atom's unless the density has a maximum there.", "The values leave out spin–orbit coupling."], "caution": "The crystal's structure or ground state is in some doubt; see the notes after the results.", "structure": {"cell": {"a": 9.303, "c": 5.975}, "sites": [["La", "2a", 0, 0, 0], ["La", "8h", 0.209, 0.402, 0], ["Ir", "2b", 0, 0, 0.5], ["S", "8h", 0.0964, 0.6958, 0]], "relaxed_in": "r²SCAN+rVV10", "starting_structure": "a guess, made by putting other elements into another crystal's structure, and relaxing or resizing it with learned potentials"}, "values": {"mean_charges_e": {"La": 1.6, "Ir": -2.03, "S": -1.49}, "mean_basin_volumes_Å3": {"La": 22.2, "Ir": 33.7, "S": 28.4}}, "ground_state": {"method": "r²SCAN+rVV10", "program": "our DFT code", "energy_above_hull_meV_per_atom": 23, "magnetic_order": "none"}, "notes_on_the_results": {"notes": ["The remaining notes are on the crystal's structure and ground state.", "Learned potentials relaxed some other structures of this formula and put them higher, and DFT didn't calculate them, so one may still be lower."]}, "run_times": {"this_property": ["Our DFT code, r²SCAN+rVV10 single point with Bader charges (10 atoms, 360 k-points): 12 s on 16 vCPUs (Intel Xeon)."]}}